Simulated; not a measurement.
{"formula": "Na3NbF8", "space_group": "C2/c", "property": "effective masses", "method": {"name": "r²SCAN without spin–orbit coupling or phonons, as the bare bands' conductivity masses, averaged over each edge's carriers at 300 K", "program": "The DFT code and BoltzTraP2 26.3.1"}, "notes": ["A carrier's mass is the harmonic mean over directions.", "The distance to the next band is the least at one k-point, among the states within 0.1 eV of the edge.", "A density-of-states mass gives the effective density of states at 300 K, and can lie under the conductivity mass where a band isn't parabolic.", "Coordinates of k are in the reciprocal axes of the conventional cell.", "The remaining notes are on the crystal's structure and ground state.", "The gap of a halide in r²SCAN is typically 25 to 35% too narrow, by our tests."], "caution": "Some of these results are doubtful; see the notes after them.", "values": {"electron_mass_mₑ": 18, "electron_masses_by_direction_mₑ": {"at 12° from the normal to the bc plane": 14, "along b": 14, "at 12° from c": 38}, "electron_density_of_states_mass_mₑ": 11, "effective_density_of_conduction_states_at_300_K_per_cm3": 9.6e+20, "conduction_bottom_at": "zone-boundary point k = (1, 0, 0)", "distance_to_the_next_conduction_band_eV": 0.0, "hole_mass_mₑ": 22, "hole_masses_by_direction_mₑ": {"normal to the ab plane": 12, "along a": 36, "along b": 50}, "hole_density_of_states_mass_mₑ": 17, "effective_density_of_valence_states_at_300_K_per_cm3": 1.8e+21, "valence_top_at": "Γ", "distance_to_the_next_valence_band_eV": 0.0}, "structure": {"cell": {"a": 11.506, "b": 5.34, "c": 11.068, "beta": 120.8}, "sites": [["Na", "4c", 0.25, 0.25, 0], ["Na", "8f", 0.1354, 0.2425, 0.6008], ["Nb", "4e", 0, 0.3165, 0.25], ["F", "8f", 0.0573, 0.4605, 0.9173], ["F", "8f", 0.0619, 0.1287, 0.1384], ["F", "8f", 0.1564, 0.1105, 0.3912], ["F", "8f", 0.1683, 0.4871, 0.7861]], "relaxed_in": "r²SCAN", "starting_structure": "a guess, made by putting other elements into another crystal's structure, and relaxing or resizing it with learned potentials"}, "ground_state": {"method": "r²SCAN", "program": "dft", "energy_above_hull_meV_per_atom": 0, "magnetic_order": "none"}, "notes_on_the_results": {"on_the_method": {"known_error": "We have no test on bands as narrow as its electrons' and holes', whose masses depend strongly on the functional, and whose real carriers often hop as small polarons."}}, "run_times": {"this_property": ["r²SCAN single point with band energies, 4 runs (24 atoms, 50 k-points): from 10 s (bands at 58 k-points) to 34 s (bands at 320 k-points) on 16 vCPUs (Intel Xeon), summing to 75 s.", "r²SCAN single point with band energies (24 atoms, 50 k-points, bands at 12 k-points): 11 s on 4 vCPUs (Intel Xeon).", "BoltzTraP2, band interpolation and Boltzmann transport (24 atoms, 10 bands, 202 irreducible k-points): 5 s on 4 vCPUs (AMD EPYC).", "Together these used 21 vCPU-minutes."]}}